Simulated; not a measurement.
{"reaction": "Hf(N(CH3)2)3Cp + Si(NH2)4 → Hf(NHSi(NH2)3)(N(CH3)2)3 + CpH", "site": "Si(NH2)4 stands for an amino group. The surface is silicon nitride.", "what": "Exchange. It breaks Hf–C and H–N, and makes Hf–N and H–C.", "abbreviations": {"CpH": "cyclopentadiene, C5H6", "Cp": "cyclopentadienyl, C5H5"}, "about": "In area-selective deposition, unwanted growth often starts at a few sites or flaws of the surface that should stay bare. This is one first reaction at such a site, of a precursor, a fragment of one, an inhibitor, a co-reactant or a by-product. The second reactant is a small molecule that stands for one site of a surface, and its other groups only cap the bonds that would go on into the solid. It's free in the gas, so it lacks the solid's stiffness, crowding and neighbouring sites, and a cap that bends round and binds can set a value or a trend. Each molecule is taken as a monomer, though some dimerise, as many of Al's do. The entropies and rates are those of two free molecules, so they don't give a chance of sticking to a surface. The reaction was listed by rule, so the same pair may react faster in another way, and its molecules may never have been made. A complex may be held by a cap, and needn't be the lowest. Formulas show which atoms were joined at the start, and no multiple bonds.", "method": {"program": "PySCF 2.15.1, in Gaussian basis sets with density fitting. Elements beyond Kr have scalar-relativistic core potentials, and lighter ones no relativity.", "search": "The learned potential OrbMol-v2 searched each molecule's shapes, conformers and spins. It sought the path from random guesses with the bonds half made, and by drawing the free molecules together, and followed each saddle down on both sides. Isomers of one complex are taken to interconvert freely.", "structures": "The lowest few forms of each molecule and the lowest path's saddles were relaxed in ωB97X-D3(BJ), in def2-TZVP with def2-SVP on C and H. So were that path's intermediates, and the reactants' complex and the deepest one where the potential binds them by over 34 kJ/mol, in one whole spin. That functional also gave the harmonic vibrations (by finite differences), the dipoles, the Mayer bond orders and the Hirshfeld charges, whose free atoms are spherical, spin-restricted Hartree–Fock ones.", "energies": "Single points on those structures in def2-TZVPD, with no counterpoise correction. ωB97M-V is the main method, and each molecule has the spin that is lowest in it. Open shells are unrestricted, and so is a singlet saddle, pair's complex or molecule with a partly filled d shell, where ωB97X-D3(BJ) finds that lower. Those states were tested for stability only in that functional, from which the others start. The d⁰ molecules of Cr, Ru and Os were tested too, unless a doubt says otherwise, but are taken as open shells only where all four functionals prefer that by 8 kJ/mol or more, since exact exchange favours it. Other singlet molecules are restricted and untested. r²SCAN has no exact exchange, and usually puts barriers too low. Spin–orbit coupling is left out, but for the levels of free O, OH and halogen atoms, which are from separate first-order PBE0 runs in our DFT code.", "thermal_terms": "Ideal gases at 1 bar, of rigid rotors with unscaled harmonic vibrations, each in one conformer. The entropy of modes under about 100 cm⁻¹ is damped by Grimme's formula. All the methods share these terms.", "rates": "Transition-state theory from the free reactants over each saddle, with Eckart's tunnelling. That is in series with their meeting, as hard spheres 5 Å across, and with the products' parting, by detailed balance with such a meeting (or for a single product, with its falling apart at kT/h). They're forward rates, in the limit of high pressure, with any complex in a steady state. An error of 10 kJ/mol changes one eightfold at 300 °C. The shared entropies' error can be tenfold too, and isn't in the spread."}, "known_errors": ["Against measurements on small molecules, ωB97M-V missed three of our five marks. Its reaction enthalpies are off by 7 kJ/mol on average (8%) in 27 cases with no transition metal, which passed, and by 20 (24%) in 14 with one, which missed. Its 16 rates of abstraction are off threefold on average, which passed. Its 12 other rates are off twentyfold, and their changes between like cases by 106%, which missed. The worst are its only two of transition metals: Ti(NMe2)4 with NH3 is ten million times too slow, for no known reason, and Fe(CO)4 with H2, which changes spin, 20,000 times too fast. Its 20 activation energies are off by 7 kJ/mol (42%), which missed. In that order CCSD(T), which lacks that Ti case, is off by 6%, 16%, elevenfold, eightfold and 21%. Four more cases have no calculated rate. Nearly all the rates are of silanes and germanes, and none is of Mo, W, Ru, Rh or Ir, nor of an exchange between centres, a silylation, an addition to an oxo or a transfer of O.", "In 47 random cases with a rate, most of them small, a separate search from other random starts gave one over ten times higher in 1 (2%), by 300,000 times, and over ten times lower in 2.", "DFT refines only the potential's lowest saddle for a stage, unless that fails. ", "No site's model was checked against a measurement on a surface. So a small difference between two sites may be chance."], "molecules": {"Hf(N(CH3)2)3Cp": {"spin": "singlet", "reacting_bonds": ["Hf–C 2.51 Å, order 0.35; summed over that group's 5 donor atoms, 1.60"], "charges_e": ["Hf +0.63"], "dipole_D": 0.23, "symmetry_number": 1}, "Si(NH2)4": {"spin": "singlet", "reacting_bonds": ["H–N 1.01 Å, order 0.95"], "dipole_D": 0.01, "symmetry_number": 4}, "Hf(NHSi(NH2)3)(N(CH3)2)3": {"spin": "singlet", "reacting_bonds": ["Hf–N 2.11 Å, order 0.91"], "charges_e": ["Hf +0.68"], "dipole_D": 2.91, "symmetry_number": 1}, "CpH": {"spin": "singlet", "reacting_bonds": ["H–C 1.11 Å, order 0.92"], "dipole_D": 0.49, "symmetry_number": 2}}, "reaction_enthalpy_at_298_K_kJ_mol": {"ωB97M-V": 38.8, "PW6B95-D3(BJ)": 44.6, "PBE0-D3(BJ)": 36.1, "r²SCAN-D4": 37.6, "range": "8.5 kJ/mol, 22% of their mean size", "signs": "agree"}, "of_which_zero_point_kJ_mol": -6.4, "reaction_entropy_at_298_K_J_mol_K": 21.8, "ωB97M-V_reaction_free_energy_at_1_bar_kJ_mol": {"100 °C": 31.5, "200 °C": 30.7, "300 °C": 30.2, "400 °C": 29.9}, "paths": [{"whole_spin": "singlet", "tries": 200, "path": "The lowest found. A lower one may exist.", "stages": [{"saddle_between": "the reactants' complex and the products' complex, by descents on the potential, whose saddle is like this one", "imaginary_mode_cm-1": "1372i", "enthalpy_over_the_free_reactants_at_298_K_kJ_mol": {"ωB97M-V": 70.3, "PW6B95-D3(BJ)": 68.0, "PBE0-D3(BJ)": 56.5, "r²SCAN-D4": 53.7, "range": "16.6 kJ/mol, 27% of their mean size", "signs": "agree"}, "of_which_zero_point_kJ_mol": -9.3, "entropy_at_298_K_J_mol_K": -198.2, "parting": ["Hf–C 3.05 Å, order 0.20; summed over that group's 5 donor atoms, 0.45", "H–N 1.40 Å, order 0.29"], "forming": ["Hf–N 2.26 Å, order 0.58", "H–C 1.36 Å, order 0.55"], "other_bonds_between_the_two": ["Hf–N 2.41 Å, order 0.42"], "charge_on_the_first_reactants_atoms_e": -0.11, "structure_Å": "Hf 0.00 0.00 0.00; C 1.40 -2.23 1.29; H 2.46 -2.50 1.08; H 0.80 -2.61 0.45; H 1.09 -2.80 2.19; N 1.22 -0.80 1.45; C 2.00 -0.27 2.53; H 1.72 -0.71 3.51; H 3.09 -0.46 2.40; H 1.86 0.82 2.62; C -2.10 -1.87 1.24; H -1.25 -1.93 1.93; H -2.95 -1.42 1.81; H -2.40 -2.91 0.99; N -1.77 -1.10 0.06; C -2.91 -1.00 -0.82; H -3.27 -2.00 -1.14; H -2.66 -0.44 -1.74; H -3.77 -0.49 -0.34; C 2.41 -0.81 -1.74; H 2.87 -0.42 -0.82; H 2.86 -0.26 -2.60; H 2.71 -1.87 -1.85; N 0.97 -0.66 -1.69; C 0.32 -1.18 -2.87; H -0.78 -1.10 -2.78; H 0.62 -0.64 -3.79; H 0.55 -2.25 -3.03; C -0.28 2.67 2.59; H 0.46 2.86 3.37; C -1.04 1.43 2.48; H -0.76 0.47 2.92; C -2.15 1.68 1.68; H -2.90 0.95 1.38; C -2.18 3.09 1.37; H -2.94 3.60 0.77; C -1.09 3.69 1.97; H -0.83 4.76 1.93; N -1.02 1.68 -1.40; H -1.85 2.05 -0.94; H -1.24 1.44 -2.35; Si 0.42 2.73 -1.23; N 0.97 2.03 0.22; H 0.41 2.44 1.44; H 1.97 2.09 0.41; N 0.18 4.42 -1.14; H -0.19 4.81 -0.28; H -0.09 4.95 -1.95; N 1.29 2.47 -2.69; H 2.00 3.13 -2.95; H 1.54 1.52 -2.92"}], "lowest_complexes_found": [{"what": "the reactants' complex", "enthalpy_over_the_free_reactants_at_298_K_kJ_mol": {"ωB97M-V": -29.8, "PW6B95-D3(BJ)": -30.1, "PBE0-D3(BJ)": -27.1, "r²SCAN-D4": -25.8, "range": "4.3 kJ/mol, 15% of their mean size", "signs": "agree"}, "entropy_at_298_K_J_mol_K": -179.0, "parting": ["Hf–C 2.51 Å, order 0.34; summed over that group's 5 donor atoms, 1.66", "H–N 1.01 Å, order 0.90"], "forming": ["Hf–N 3.58 Å, order 0.08", "H–C 3.13 Å, order 0.00"], "charge_on_the_first_reactants_atoms_e": 0.02}]}], "rates": {"°C": [100, 200, 300, 400], "log10_rate_constant_cm3_per_molecule_and_s": {"ωB97M-V": [-26.1, -24.2, -22.8, -21.9], "PW6B95-D3(BJ)": [-25.8, -23.9, -22.6, -21.7], "PBE0-D3(BJ)": [-24.2, -22.7, -21.6, -20.8], "r²SCAN-D4": [-23.9, -22.4, -21.3, -20.6], "range": [2.2, 1.8, 1.5, 1.3]}, "ωB97M-V_log10_chance_per_collision": [-16.5, -14.6, -13.3, -12.4], "ωB97M-V_limited_at_300_°C_by": "a saddle", "ωB97M-V_tunnelling_factor_at_the_highest_saddle": [3.7, 2.2, 1.7, 1.5]}, "doubts": ["Some of these results are doubtful; see the notes after them."], "notes_on_the_results": {"doubts": ["In the product the new group has bent back and binds the metal again (Hf–N 2.48 Å, order 0.31), which lowers its enthalpy and entropy. A surface may not allow that, unless it's by a neighbouring group of the site itself.", "The highest saddle is also held by another of the model's groups (Hf–N 2.41 Å, order 0.42). Unless that is a neighbouring group of the site itself, a surface may not offer it, so the saddle may lie too low."]}, "run_times": ["search over shapes, conformers and spins, with the learned potential OrbMol-v2, 2 runs (38 to 40 atoms): 162 to 230 s each on 16 vCPUs (AMD EPYC, Intel Xeon).", "ωB97X-D3(BJ) relaxations and vibrations, and single points in four functionals, in PySCF (38 atoms): 7,710 s on 16 vCPUs (AMD EPYC).", "search over shapes, conformers and spins, with the learned potential OrbMol-v2, 2 runs (11 to 13 atoms): 20 to 44 s each on 4 vCPUs (AMD EPYC).", "ωB97X-D3(BJ) relaxations and vibrations, and single points in four functionals, in PySCF (13 atoms): 249 s on 8 vCPUs (AMD EPYC).", "ωB97X-D3(BJ) relaxations and vibrations, and single points in four functionals, in PySCF (40 atoms): 5,501 s on 32 vCPUs (AMD EPYC).", "ωB97X-D3(BJ) relaxations and vibrations, and single points in four functionals, in PySCF (11 atoms): 154 s on 4 vCPUs (AMD EPYC).", "search for a reaction's path, with the learned potential OrbMol-v2 (51 atoms): 2,289 s on 16 vCPUs (Intel Xeon).", "ωB97X-D3(BJ) saddle search and vibrations, and single points in four functionals, in PySCF (51 atoms): 14,081 s on 32 vCPUs (AMD EPYC).", "ωB97X-D3(BJ) relaxation of a complex, its vibrations, and single points in four functionals, in PySCF (51 atoms): 15,721 s on 32 vCPUs (AMD EPYC).", "search for a reaction's path, with the learned potential OrbMol-v2 (51 atoms): 3,282 s on 32 vCPUs (AMD EPYC)."]}